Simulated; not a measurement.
{"reaction": "SiH(CH3)3 + NH2 → SiH(CH2)(CH3)2 + NH3", "what": "Abstraction in the gas: NH2 takes H from C.", "about": "One reaction of two uncharged molecules in the gas. The first is a precursor for atomic layer or chemical vapour deposition, a fragment of one or the product of its earlier exchanges, and the other a co-reactant, etchant, by-product or radical that it may meet. Such reactions run where doses overlap, and are only analogues of those on a surface. The reaction was listed by rule, so the same pair may react faster in another way, and its molecules may never have been made. Each is taken as a monomer, though some, such as BH3 and many of Al's, dimerise. Formulas show which atoms are joined, and no multiple bonds.", "method": {"program": "PySCF 2.15.1, in Gaussian basis sets with density fitting. Elements beyond Kr have scalar-relativistic core potentials, and lighter ones no relativity.", "search": "The learned potential OrbMol-v2 searched each molecule's shapes, conformers and spins. It sought the path from random guesses with the bonds half made, and by drawing the free molecules together, and followed each saddle down on both sides. Isomers of one complex are taken to interconvert freely.", "structures": "The lowest few forms of each molecule and the lowest path's saddles were relaxed in ωB97X-D3(BJ), in def2-TZVP with def2-SVP on C and H. So were that path's intermediates, and the reactants' complex and the deepest one where the potential binds them by over 34 kJ/mol, in one whole spin. That functional also gave the harmonic vibrations (by finite differences), the dipoles, the Mayer bond orders and the Hirshfeld charges, whose free atoms are spherical, spin-restricted Hartree–Fock ones.", "energies": "Single points on those structures in def2-TZVPD, with no counterpoise correction. ωB97M-V is the main method, and each molecule has the spin that is lowest in it. Open shells are unrestricted, and so is a singlet saddle, pair's complex or molecule with a partly filled d shell, where ωB97X-D3(BJ) finds that lower. Those states were tested for stability only in that functional, from which the others start. The d⁰ molecules of Cr, Ru and Os were tested too, unless a doubt says otherwise, but are taken as open shells only where all four functionals prefer that by 8 kJ/mol or more, since exact exchange favours it. Other singlet molecules are restricted and untested. r²SCAN has no exact exchange, and usually puts barriers too low. Spin–orbit coupling is left out, but for the levels of free O, OH and halogen atoms, which are from separate first-order PBE0 runs in our DFT code.", "CCSD(T)": "On restricted Hartree–Fock orbitals with a frozen core, in def2-TZVPP, plus MP2's change on going to def2-QZVPP. It isn't extrapolated to a complete basis. Transition metals' outer s and p shells, and the d shells of Ga to Br and In to I, are correlated in these valence bases with no counterpoise correction, which overbinds their saddles and complexes (by up to 26 kJ/mol, or 39%, in a few tests in MP2).", "thermal_terms": "Ideal gases at 1 bar, of rigid rotors with unscaled harmonic vibrations, each in one conformer. The entropy of modes under about 100 cm⁻¹ is damped by Grimme's formula. All the methods share these terms.", "rates": "Transition-state theory from the free reactants over each saddle, with Eckart's tunnelling. That is in series with their meeting, as hard spheres 5 Å across, and with the products' parting, by detailed balance with such a meeting (or for a single product, with its falling apart at kT/h). They're forward rates, in the limit of high pressure, with any complex in a steady state. An error of 10 kJ/mol changes one eightfold at 300 °C. The shared entropies' error can be tenfold too, and isn't in the spread."}, "known_errors": ["Against measurements on small molecules, ωB97M-V missed three of our five marks. Its reaction enthalpies are off by 7 kJ/mol on average (8%) in 27 cases with no transition metal, which passed, and by 20 (24%) in 14 with one, which missed. Its 16 rates of abstraction are off threefold on average, which passed. Its 12 other rates are off twentyfold, and their changes between like cases by 106%, which missed. The worst are its only two of transition metals: Ti(NMe2)4 with NH3 is ten million times too slow, for no known reason, and Fe(CO)4 with H2, which changes spin, 20,000 times too fast. Its 20 activation energies are off by 7 kJ/mol (42%), which missed. In that order CCSD(T), which lacks that Ti case, is off by 6%, 16%, elevenfold, eightfold and 21%. Four more cases have no calculated rate. Nearly all the rates are of silanes and germanes, and none is of Mo, W, Ru, Rh or Ir, nor of an exchange between centres, a silylation, an addition to an oxo or a transfer of O.", "In 47 random cases with a rate, most of them small, a separate search from other random starts gave one over ten times higher in 1 (2%), by 300,000 times, and over ten times lower in 2.", "DFT refines only the potential's lowest saddle for a stage, unless that fails. "], "molecules": {"SiH(CH3)3": {"spin": "singlet", "reacting_bonds": ["C–H 1.10 Å, order 0.93"], "charges_e": ["C -0.24"], "dipole_D": 0.64, "symmetry_number": 3}, "NH2": {"spin": "doublet", "dipole_D": 1.95, "symmetry_number": 2}, "SiH(CH2)(CH3)2": {"spin": "doublet", "dipole_D": 0.62, "symmetry_number": 1}, "NH3": {"spin": "singlet", "reacting_bonds": ["N–H 1.01 Å, order 1.00"], "charges_e": ["N -0.33"], "dipole_D": 1.7, "symmetry_number": 3}}, "reaction_enthalpy_at_298_K_kJ_mol": {"ωB97M-V": -23.0, "PW6B95-D3(BJ)": -22.8, "PBE0-D3(BJ)": -23.7, "r²SCAN-D4": -25.0, "CCSD(T)": -24.3, "range": "2.2 kJ/mol, 9% of their mean size", "signs": "agree"}, "of_which_zero_point_kJ_mol": 3.7, "reaction_entropy_at_298_K_J_mol_K": 16.1, "ωB97M-V_reaction_free_energy_at_1_bar_kJ_mol": {"100 °C": -28.8, "200 °C": -30.2, "300 °C": -31.5, "400 °C": -32.8}, "paths": [{"whole_spin": "doublet", "tries": 200, "path": "The lowest found. A lower one may exist.", "stages": [{"saddle_between": "the reactants' complex and the products' complex, by descents on the potential, whose saddle is like this one", "imaginary_mode_cm-1": "1792i", "enthalpy_over_the_free_reactants_at_298_K_kJ_mol": {"ωB97M-V": 33.0, "PW6B95-D3(BJ)": 24.4, "PBE0-D3(BJ)": 17.0, "r²SCAN-D4": 11.2, "CCSD(T)": 34.7, "range": "23.5 kJ/mol, 98% of their mean size", "signs": "agree"}, "of_which_zero_point_kJ_mol": -2.5, "entropy_at_298_K_J_mol_K": -129.0, "parting": ["C–H 1.30 Å, order 0.56"], "forming": ["N–H 1.30 Å, order 0.51"], "charge_on_the_first_reactants_atoms_e": 0.05, "spin_on_them": 0.47, "structure_Å": "C 0.00 0.00 0.00; H -0.37 0.69 -0.78; H 1.08 0.17 0.12; H -0.50 0.25 0.95; Si -0.35 -1.77 -0.50; H 0.14 -2.69 0.56; C -2.19 -1.99 -0.71; H -2.82 -1.69 0.14; H -2.43 -1.11 -1.64; H -2.53 -2.95 -1.13; C 0.50 -2.18 -2.12; H 1.59 -2.05 -2.04; H 0.31 -3.22 -2.42; H 0.13 -1.51 -2.91; N -2.82 -0.28 -2.56; H -3.30 -0.93 -3.19; H -3.58 0.19 -2.06"}]}], "rates": {"°C": [100, 200, 300, 400], "log10_rate_constant_cm3_per_molecule_and_s": {"ωB97M-V": [-16.9, -16.2, -15.7, -15.2], "PW6B95-D3(BJ)": [-15.8, -15.3, -14.9, -14.6], "PBE0-D3(BJ)": [-14.8, -14.5, -14.2, -14.0], "r²SCAN-D4": [-14.1, -13.9, -13.7, -13.6], "CCSD(T)": [-17.1, -16.4, -15.8, -15.4], "range": [3.0, 2.5, 2.1, 1.8]}, "ωB97M-V_log10_chance_per_collision": [-7.7, -7.0, -6.5, -6.2], "ωB97M-V_limited_at_300_°C_by": "a saddle", "ωB97M-V_tunnelling_factor_at_the_highest_saddle": [9.4, 3.8, 2.5, 1.9]}, "run_times": ["search over shapes, conformers and spins, with the learned potential OrbMol-v2, 4 runs (3 to 14 atoms): 9 to 17 s each on 4 vCPUs (AMD EPYC, Intel Xeon).", "ωB97X-D3(BJ) relaxations and vibrations, and single points in four functionals, in PySCF, 4 runs (3 to 14 atoms): 12 to 467 s each on 4 vCPUs (AMD EPYC).", "search for a reaction's path, with the learned potential OrbMol-v2, 2 runs (17 atoms): 219 to 222 s each on 16 vCPUs (Intel Xeon).", "ωB97X-D3(BJ) saddle search and vibrations, and single points in four functionals, in PySCF (17 atoms): 700 s on 8 vCPUs (AMD EPYC).", "CCSD(T) in a triple-zeta basis, and MP2 in that and a quadruple-zeta one, in PySCF, 2 runs (13 to 17 atoms): 1,046 to 5,267 s each on 16 vCPUs (AMD EPYC).", "CCSD(T) in a triple-zeta basis, and MP2 in that and a quadruple-zeta one, in PySCF (14 atoms): 525 s on 8 vCPUs (Intel Xeon).", "CCSD(T) in a triple-zeta basis, and MP2 in that and a quadruple-zeta one, in PySCF, 2 runs (3 to 4 atoms): 8 to 11 s each on 4 vCPUs (AMD EPYC)."]}